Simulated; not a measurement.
{"formula": "Sr2Bi2O7", "space_group": "Imma", "property": "Seebeck coefficient against doping and temperature", "of": {"carriers": "holes"}, "method": {"name": "Boltzmann equation at a constant relaxation time, on HSE06's bands with spin–orbit coupling, as our own script fitted them to its levels and r²SCAN's", "program": "The DFT code and BoltzTraP2 26.3.1", "known_error": "In our tests on 16 doped crystals with gaps under 1 eV in r²SCAN, it missed 66 measured coefficients by 20 μV/K in the median, and nine in ten by under 70."}, "notes": ["BoltzTraP2 interpolated the bands from 125 k-points that symmetry leaves distinct, and misses further points near the edges by about 3 meV.", "Each mass is that of one parabolic band with as many holes and the same conductivity or Seebeck coefficient.", "The values without an axis are for grains of all orientations side by side.", "While one sign of carrier conducts, the coefficient depends on how the relaxation time changes with energy, and not on its length. The second set of values has scattering in proportion to the density of states, which in doped crystals missed measurements by more, nearly always falling short, and sometimes had the wrong sign.", "Doping only moves the Fermi level in the static crystal's bands, which is crude at 10²¹ per cm³. Phonon drag and polarons are left out, and whether the crystal can be so doped or so heated isn't calculated."], "caution": "Some of these results are doubtful; see the notes after them.", "values": {"net_doping_per_cm3": [1e+18, 1e+19, 1e+20, 1e+21], "seebeck_coefficient_microvolt_per_K": {"300 K": [660, 462, 267, 89], "600 K": [744, 546, 348, 161], "900 K": [797, 599, 401, 209]}, "seebeck_coefficient_with_scattering_by_density_of_states_microvolt_per_K": {"300 K": [598, 401, 211, 51], "600 K": [690, 491, 294, 107], "900 K": [730, 544, 346, 154]}, "seebeck_coefficient_by_axis_microvolt_per_K": {"a": {"300 K": [648, 451, 257, 94], "600 K": [760, 562, 366, 190], "900 K": [836, 639, 442, 256]}, "b": {"300 K": [663, 465, 269, 85], "600 K": [748, 550, 352, 167], "900 K": [801, 603, 406, 214]}, "c": {"300 K": [660, 462, 267, 90], "600 K": [740, 542, 344, 155], "900 K": [789, 591, 393, 200]}}, "conductivity_over_relaxation_time_1e18_per_ohm_m_s": {"300 K": [0.014, 0.14, 1.4, 11], "600 K": [0.0093, 0.093, 0.91, 7.6], "900 K": [0.0065, 0.065, 0.64, 5.7]}, "conductivity_over_relaxation_time_by_axis_1e18_per_ohm_m_s": {"a": {"300 K": [0.0031, 0.031, 0.29, 2.1], "600 K": [0.0021, 0.021, 0.2, 1.7], "900 K": [0.0016, 0.016, 0.16, 1.5]}, "b": {"300 K": [0.012, 0.12, 1.2, 9.2], "600 K": [0.0081, 0.081, 0.8, 6.8], "900 K": [0.0058, 0.058, 0.58, 5.2]}, "c": {"300 K": [0.027, 0.27, 2.6, 20], "600 K": [0.018, 0.18, 1.7, 14], "900 K": [0.012, 0.12, 1.2, 10]}}, "fermi_level_below_the_valence_band_top_eV": {"300 K": [-0.14, -0.08, -0.01, 0.08], "600 K": [-0.34, -0.22, -0.1, 0.04], "900 K": [-0.57, -0.39, -0.21, -0.02]}, "conductivity_mass_in_electron_masses": {"300 K": [2.0, 2.0, 2.1, 2.7], "600 K": [3.0, 3.0, 3.1, 3.7], "900 K": [4.3, 4.3, 4.4, 4.9]}, "seebeck_mass_in_electron_masses": {"300 K": [3.6, 3.6, 3.6, 3.1], "600 K": [3.5, 3.5, 3.5, 3.4], "900 K": [3.5, 3.5, 3.5, 3.5]}, "highest_power_factor_over_relaxation_time_1e10_W_per_m_K2_s": {"300 K": 12, "600 K": 20, "900 K": 25}, "doping_at_that_power_factor_per_cm3": {"300 K": 3e+20, "600 K": 8e+20, "900 K": 1e+21}, "seebeck_coefficient_at_that_power_factor_microvolt_per_K": {"300 K": 171, "600 K": 179, "900 K": 209}, "gap_of_these_bands_eV": 1.71}, "structure": {"cell": {"a": 7.814, "b": 10.811, "c": 7.892}, "sites": [["Sr", "4a", 0, 0, 0], ["Sr", "4c", 0.25, 0.25, 0.25], ["Bi", "4b", 0, 0, 0.5], ["Bi", "4d", 0.25, 0.25, 0.75], ["O", "4e", 0, 0.25, 0.8526], ["O", "8h", 0, 0.0949, 0.2747], ["O", "16j", 0.2115, 0.1185, 0.5599]], "relaxed_in": "r²SCAN", "starting_structure": "a guess, made by putting other elements into another crystal's structure, and relaxing or resizing it with learned potentials"}, "ground_state": {"method": "r²SCAN", "program": "dft", "energy_above_hull_meV_per_atom": 0, "magnetic_order": "none"}, "notes_on_the_results": {"notes": ["The bands are r²SCAN's, corrected by a fit to HSE06's own levels at 60 k-points. Near the edges the fit misses a point that is left out of it by about 21 meV, on average.", "The bands have a gap of 1.71 eV, against a gap of 0.83 eV in r²SCAN with spin–orbit coupling.", "Within 0.3 eV of their top, the valence bands have maxima at a point near k = (0.01, 0, 0.35) (2 valleys), at the zone-boundary point k = (0, 1, 0) (one valley, 0.17 eV lower), at the zone-boundary point k = (0, 0.5, 0.5) (2 valleys, 0.18 eV lower), at the zone-boundary point k = (0.5, 0, 0.5) (2 valleys, 0.19 eV lower) and further off at other points. Here k is in the reciprocal axes of the conventional cell. Near the valence band's top the fit misses one of HSE06's own levels by 103 meV, so a valley there may be only the fit's, and the holes' masses and coefficients may be well off. Valleys with a barrier of under 15 meV between them count as one.", "At 900 K and light doping, the undoped crystal's own electrons and holes shrink the second set's values, which then hang on the gap.", "The highest power factor is sought among the dopings of 10¹⁷ to 10²¹ per cm³ that give the coefficient the carriers' own sign, and leave the Fermi level within 0.5 eV of the gap. At 900 K it is still rising at one of those limits.", "The remaining notes are on the crystal's structure and ground state.", "At its size, the gap in r²SCAN is typically 20 to 40% too narrow, by our tests, and can be under half the real one."]}, "run_times": {"this_property": ["r²SCAN+SOC single point with band energies, 5 runs (22 atoms, 4×4×4 k-mesh): from 28 s (bands at 6 k-points) to 51 s (bands at 60 k-points) on 16 vCPUs (AMD EPYC), summing to 3.4 min.", "Gaussian-process model of a hybrid's correction to the bands, 5 runs: 1 to 2 s each on 4 vCPUs (AMD EPYC), summing to 9 s.", "HSE06+SOC single point with band energies, 8 runs (22 atoms, 16 k-points, light settings): from 1.8 min (bands at 6 k-points) to 2.5 min (bands at 9 k-points) on 32 vCPUs (AMD EPYC), summing to 18 min.", "BoltzTraP2, band interpolation and Boltzmann transport (22 atoms, 19 bands, 125 irreducible k-points): 6 s on 4 vCPUs (AMD EPYC).", "BoltzTraP2, band interpolation and search for valleys (22 atoms, 19 bands, 125 irreducible k-points): 3 s on 4 vCPUs (AMD EPYC).", "Together these used 10 vCPU-hours."]}}